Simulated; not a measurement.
{"series": "Adsorption of the fluoromethanes on Si₀.₅Ge₀.₅(100)-(2×1), with one H on each dimer atom", "what_changes": "the number of F", "about": "These values are gathered from the members' own records, and the series may have further members that aren't given here. A pair of members is compared in the methods that have both. The methods disagree on it if two put it in opposite orders, each by more than any stated margin, and it's otherwise too close to tell if one is within that margin. Signs are counted likewise. A percentage is null where the mean size is within the margin. Agreement between methods doesn't show that they're right.", "quantities": [{"quantity": "adsorption energy, in eV", "methods_and_checks": ["Plane-wave PAW DFT, with one adsorbate in a periodic slab's cell. A learned potential proposed the poses, r²SCAN+rVV10 relaxed the best, and the other functionals took its lowest structure, which they relaxed again on metals and left as it was elsewhere, so another form may be lower in them. Each value is for the lowest structure found in which the adsorbate stays whole, counted from the clean slab and the free adsorbate, and is negative for binding. A member that reacted in every start, or in effect in its lowest structure, is missing. Reactions weren't searched for and no barrier was calculated, so a member with no remark on a lower product may be only metastable too. Members can also differ in their cell, as each one's coverage shows, and unlike surfaces in their slab's thickness and in how fully they're ended."], "members": [{"member": "CH4", "note": "0.8 per nm²; no bond to the surface; its class is unchecked against measurements", "r²SCAN+rVV10": -0.13, "rev-vdW-DF2": -0.13, "RPBE-D3": -0.14, "HSE06-D3": -0.18, "ωB97M-V": -0.17}, {"member": "CH3F", "note": "0.8 per nm²; no bond to the surface; its class is unchecked against measurements", "r²SCAN+rVV10": -0.25, "rev-vdW-DF2": -0.22, "RPBE-D3": -0.17, "HSE06-D3": -0.22, "ωB97M-V": -0.28}, {"member": "CH2F2", "note": "0.8 per nm²; no bond to the surface; its class is unchecked against measurements", "r²SCAN+rVV10": -0.22, "rev-vdW-DF2": -0.18, "RPBE-D3": -0.14, "HSE06-D3": -0.19, "ωB97M-V": -0.25}, {"member": "CHF3", "note": "0.8 per nm²; no bond to the surface; its class is unchecked against measurements", "r²SCAN+rVV10": -0.22, "rev-vdW-DF2": -0.17, "RPBE-D3": -0.13, "HSE06-D3": -0.18, "ωB97M-V": -0.23}, {"member": "CF4", "note": "0.8 per nm²; no bond to the surface; its class is unchecked against measurements", "r²SCAN+rVV10": -0.19, "rev-vdW-DF2": -0.15, "RPBE-D3": -0.11, "HSE06-D3": -0.15, "ωB97M-V": -0.21}], "agreement": {"margin": 0.05, "all methods": {"on_each_member's_sign": {"agree": 5, "disagree": 0}, "on_each_pair's_order": {"agree": 1, "disagree": 0, "too_close_to_tell": 9}}, "rev-vdW-DF2 against r²SCAN+rVV10": {"on_each_member's_sign": {"agree": 5, "disagree": 0}, "on_each_pair's_order": {"agree": 2, "disagree": 0, "too_close_to_tell": 8}, "mean_difference": 0.032, "mean_absolute_difference_as_percent_of_the_mean_size": 15.8, "mean_absolute_difference_in_changes_between_members_as_percent_of_their_mean_size": 40.7}, "RPBE-D3 against r²SCAN+rVV10": {"on_each_member's_sign": {"agree": 5, "disagree": 0}, "on_each_pair's_order": {"agree": 1, "disagree": 0, "too_close_to_tell": 9}, "mean_difference": 0.064, "mean_absolute_difference_as_percent_of_the_mean_size": 33.7, "mean_absolute_difference_in_changes_between_members_as_percent_of_their_mean_size": 74.1}, "HSE06-D3 against r²SCAN+rVV10": {"on_each_member's_sign": {"agree": 5, "disagree": 0}, "on_each_pair's_order": {"agree": 1, "disagree": 0, "too_close_to_tell": 9}, "mean_difference": 0.018, "mean_absolute_difference_as_percent_of_the_mean_size": 18.8, "mean_absolute_difference_in_changes_between_members_as_percent_of_their_mean_size": 70.4}, "ωB97M-V against r²SCAN+rVV10": {"on_each_member's_sign": {"agree": 5, "disagree": 0}, "on_each_pair's_order": {"agree": 4, "disagree": 0, "too_close_to_tell": 6}, "mean_difference": -0.026, "mean_absolute_difference_as_percent_of_the_mean_size": 12.9, "mean_absolute_difference_in_changes_between_members_as_percent_of_their_mean_size": 25.9}}}]}